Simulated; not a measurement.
{"series": "Competing phases: perovskite CaTiO₃ with 1 M for Ca and 1 Nb for Ti in 8 formula units, with its cations in a quasi-random order, stress-free", "what_changes": "M", "about": "These values are gathered from the members' own records, and the series may have further members that aren't given here. A pair of members is compared in the methods that have both. The methods disagree on it if two put it in opposite orders, each by more than any stated margin, and it's otherwise too close to tell if one is within that margin. Signs are counted likewise. A percentage is null where the mean size is within the margin. Agreement between methods doesn't show that they're right.", "quantities": [{"quantity": "its energy over the compounds into which it could split, in meV per formula unit", "methods_and_checks": ["DFT in VASP at 0 K, in small ordered cells, from structures that the learned potential PET-MAD proposed. Each functional has its own relaxations, but for HSE06, which is on the r²SCAN+rVV10 structures. For such cells it has no check against measurements. A doped cell is one arrangement in one shape of cell, either of which can decide the sign of a change."], "members": [{"member": "K", "r²SCAN+rVV10": 85.5, "PBEsol": 81.5, "LDA": 84.6, "HSE06": 81.9}, {"member": "Na", "r²SCAN+rVV10": 24.1, "PBEsol": 21.6, "LDA": 22.8, "HSE06": 20.8}], "agreement": {"margin": 1.5, "all methods": {"on_each_member's_sign": {"agree": 2, "disagree": 0}, "on_each_pair's_order": {"agree": 1, "disagree": 0}}, "PBEsol against r²SCAN+rVV10": {"on_each_member's_sign": {"agree": 2, "disagree": 0}, "on_each_pair's_order": {"agree": 1, "disagree": 0}, "mean_difference": -3.25, "mean_absolute_difference_as_percent_of_the_mean_size": 5.9, "mean_absolute_difference_in_changes_between_members_as_percent_of_their_mean_size": 2.4}, "LDA against r²SCAN+rVV10": {"on_each_member's_sign": {"agree": 2, "disagree": 0}, "on_each_pair's_order": {"agree": 1, "disagree": 0}, "mean_difference": -1.1, "mean_absolute_difference_as_percent_of_the_mean_size": 2.0, "mean_absolute_difference_in_changes_between_members_as_percent_of_their_mean_size": 0.7}, "HSE06 against r²SCAN+rVV10": {"on_each_member's_sign": {"agree": 2, "disagree": 0}, "on_each_pair's_order": {"agree": 1, "disagree": 0}, "mean_difference": -3.45, "mean_absolute_difference_as_percent_of_the_mean_size": 6.3, "mean_absolute_difference_in_changes_between_members_as_percent_of_their_mean_size": 0.5}}}]}